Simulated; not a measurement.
{"material": "R-3m AgScO₂(01-12) on Fm-3m LiF(100)", "family": "junctions of semiconductors and insulators", "design": {"substrate": "LiF", "film": "AgScO2", "fit": 1}, "method": "One abrupt interface between two stoichiometric slabs in vacuum, at 0 K, with the film strained to the substrate. Indices are on the axes of each space group's standard setting. Each crystal was relaxed beforehand in r²SCAN+rVV10 in VASP. The learned potential PET-MAD ranked its faces and endings, and with D3 chose the arrangement, and but for magnetic metals and some other magnets set the film's thinning and inner displacements and each slab's far face, which DFT holds as they are. r²SCAN+rVV10 in our DFT code (PAW, 480 eV, dipole correction) relaxed up to 6 Å on each side of the interface, and the same atoms of each slab alone, for up to three pairs of endings. The values are those of the pair with the highest work of separation less the cost of its two cuts, which is the potential's less what the bare slabs gain in DFT. Band edges are those of the unstrained bulk crystals in HSE06, plus any spin–orbit shift from r²SCAN in VASP, lined up by the atoms' potentials in each slab's middle, and followed to the interface along any field there.", "check_against_measurements": {"summary": "The valence offsets were compared with published measurements on 103 pairs, whatever face was measured, and the conduction offsets on 40, many of them derived from measured gaps. They were 0.91 and 0.93 eV off (root mean square). Half of the valence offsets were within 0.38 eV, but 19 missed by over 1 eV, and the worst by 3.9 eV. Sorted afterwards, those with a face that is said to be made neutral by a partly filled plane, or with a warning of a field, did no better than predicting no change, and those with a gap of over 6 eV were about 1.2 eV off. The work and the dipole are unchecked. About a fifth of the library was added after this comparison: most of its magnets, ordered alloys and semimetals, every crystal of over 24 atoms, and those with Pr, Nd or a noble gas.", "properties": {"valence offset": {"bar": "missed, with a mean error in a change of 0.92 eV, against a bar of 0.35 and 1.76 for predicting no change", "least_change_taken_as_resolved": "0.95 eV"}, "conduction offset": {"bar": "missed, with a mean error in a change of 0.70 eV, against a bar of 0.35 and 1.42 for predicting no change", "least_change_taken_as_resolved": "0.95 eV"}}}, "known_limit": "Our DFT code often warns that a k-mesh, which is shifted off Γ, lacks the crystal's symmetry. For 107 bulk crystals with that warning, the HSE06 gaps were within 0.1 eV of VASP's. Its effect on the slabs is untested.", "warnings": ["Nothing tests how far the two crystals would react in time, or whether this interface could be grown. Other faces, endings or oxygen contents can give very different values."], "substrate": {"formula": "LiF", "space_group": "Fm-3m", "lattice_lengths_A": [3.966, 3.966, 3.966], "face": "(100)", "cells_in_the_ending": 1, "outer_planes_before_relaxing": "LiF, LiF at 2.0 Å", "on_the_relaxed_bare_face": "each element's outermost atom lies at a depth of 0.0 Å for F and 0.1 Å for Li", "hse06_gap_eV": 11.85, "r2scan_rvv10_gap_without_spin_orbit_coupling_eV": 10.43, "spin_orbit_coupling_included": false, "bare_ionisation_energy_eV": 9.3, "bare_electron_affinity_eV": -2.55}, "film": {"formula": "AgScO2", "space_group": "R-3m", "lattice_lengths_A": [3.199, 3.199, 18.572], "face": "(01-12)", "cells_in_the_ending": 1, "outer_planes_before_relaxing": "O, AgSc at 0.6 Å, O at 1.2 Å, O at 2.7 Å", "on_the_relaxed_bare_face": "each element's outermost atom lies at a depth of 0.0 Å for O, 0.7 Å for Sc and 0.7 Å for Ag", "note": "The lattice lengths are the unstrained crystal's, and the bare levels the strained film's.", "hse06_gap_eV": 3.52, "r2scan_rvv10_gap_without_spin_orbit_coupling_eV": 2.52, "spin_orbit_coupling_included": true, "bare_ionisation_energy_eV": 6.3, "bare_electron_affinity_eV": 2.78}, "fit": "2 cells of AgScO₂(01-12) on 5 of LiF(100), with [01-1-1] along [01-3], in 39.3 Å² and 146 atoms; the film is strained by −2.0% and −2.9% in the plane and +2.4% along its normal", "values": {"valence_offset_eV": 4.17, "conduction_offset_eV": -4.16, "work_of_separation_J_per_m2": 0.58, "shortest_distance_across_A": 1.94, "interface_dipole_eV": 1.16, "alignment": "straddling (type I), with the lower conduction edge in AgScO₂ and the higher valence edge in AgScO₂"}, "standard_errors": {}, "definitions": {"valence_offset_eV": "The film's valence edge less the substrate's.", "conduction_offset_eV": "The film's conduction edge less the substrate's.", "work_of_separation_J_per_m2": "The energy to part the interface into two relaxed slabs, with the film still strained.", "shortest_distance_across_A": "The shortest distance between an atom of the substrate and one of the film.", "interface_dipole_eV": "How far joining raises the film's levels against the substrate's, from where a common vacuum level puts them."}, "search": ["the learned potential PET-MAD, with D3's dispersion, relaxed 32 placings, and has a work of separation of 0.84 J/m² for this one", "LiF ends, before relaxing and in one cell of its face, in LiF, LiF at 2.0 Å", "AgScO₂ ends, before relaxing and in one cell of its face, in O, AgSc at 0.6 Å, O at 1.2 Å, O at 2.7 Å"], "other_endings": [], "bonding": "shortest distance across 1.94 Å (O–Li, the film's atom first); contacts within 1.17 times their covalent radii and 0.7 Å of both atoms' shortest: O–Li 5.1 per nm² at 1.94–2.03 Å, Sc–F 5.1 per nm² at 2.26–2.56 Å", "structure": {"cell_A": [[2.805, 5.609, 0.0], [-5.609, 2.805, 0.0], [0.0, 0.0, 50.4]], "symbols": "Li F Li F Li F Li F Li F Li F Li F Li F Li F Li F Li F Li F Li F Li F Li F Li F Li F Li F Li F Li F Li F Li F Li F Li F Li F Li F Li F Li F Li F Li F Li F Li F Li F Li F Li F Li F Li F Li F Li F Li F Li F Li F Li F Li F Li F O Ag Sc O O Ag Sc O O Ag Sc O O Ag Sc O O Ag Sc O O Ag Sc O O Ag Sc O O Ag Sc O O Ag Sc O O Ag Sc O O Ag Sc O O Ag Sc O O Ag Sc O O Ag Sc O", "substrate_atoms": 90, "positions_from_the_learned_potential_A": [[-2.8, 2.8, 7.51], [-1.4, 4.21, 7.43], [-1.4, 4.21, 9.44], [-2.8, 2.8, 9.45], [-2.8, 2.8, 11.44], [-1.4, 4.21, 11.44], [-1.4, 4.21, 13.43], [-2.8, 2.8, 13.43], [-2.8, 2.8, 15.41], [-1.4, 4.21, 15.41], [-1.4, 4.21, 17.39], [-2.8, 2.8, 17.39], [-2.8, 2.79, 19.35], [-1.41, 4.2, 19.38], [-1.41, 4.23, 21.28], [-2.79, 2.86, 21.42], [-2.74, 2.64, 23.31], [-1.6, 4.02, 23.81], [-2.8, 5.61, 7.51], [-1.4, 7.01, 7.43], [-1.4, 7.01, 9.44], [-2.8, 5.61, 9.45], [-2.8, 5.61, 11.44], [-1.4, 7.01, 11.44], [-1.4, 7.01, 13.43], [-2.8, 5.61, 13.43], [-2.8, 5.61, 15.41], [-1.4, 7.01, 15.41], [-1.4, 7.01, 17.39], [-2.8, 5.61, 17.39], [-2.8, 5.62, 19.35], [-1.41, 7.02, 19.41], [-1.41, 6.99, 21.41], [-2.8, 5.55, 21.45], [-2.74, 5.8, 23.59], [-1.37, 7.14, 23.34], [-2.8, 8.41, 7.51], [-4.2, 4.21, 7.43], [-4.2, 4.21, 9.44], [-5.61, 2.8, 9.45], [0.0, 0.0, 11.44], [-4.21, 4.21, 11.44], [-4.21, 4.21, 13.43], [0.0, 0.0, 13.43], [0.0, 0.0, 15.41], [-4.21, 4.21, 15.41], [-4.21, 4.21, 17.39], [0.0, 0.0, 17.39], [2.8, 5.61, 19.36], [-4.2, 4.22, 19.37], [-4.19, 4.23, 21.24], [-5.56, 2.87, 21.4], [2.75, 5.61, 23.37], [-4.5, 4.53, 24.18], [0.0, 2.8, 7.51], [1.41, 4.21, 7.43], [1.41, 4.21, 9.44], [0.0, 2.8, 9.45], [-0.0, 2.8, 11.44], [1.4, 4.21, 11.44], [1.4, 4.21, 13.43], [-0.0, 2.8, 13.43], [-0.0, 2.8, 15.41], [1.4, 4.21, 15.41], [1.4, 4.21, 17.39], [-0.0, 2.8, 17.39], [-0.02, 2.8, 19.35], [1.41, 4.2, 19.41], [1.4, 4.21, 21.37], [-0.03, 2.79, 21.42], [-0.08, 2.84, 23.31], [1.44, 4.21, 23.21], [0.0, 5.61, 7.51], [-1.4, 1.4, 7.43], [-1.4, 1.4, 9.44], [0.0, 5.61, 9.45], [-0.0, 5.61, 11.44], [-1.4, 1.4, 11.44], [-1.4, 1.4, 13.43], [-0.0, 5.61, 13.43], [-0.0, 5.61, 15.41], [-1.4, 1.4, 15.41], [-1.4, 1.4, 17.39], [-0.0, 5.61, 17.39], [-0.0, 5.61, 19.37], [-1.41, 1.4, 19.4], [-1.43, 1.35, 21.38], [-0.04, 5.59, 21.39], [0.15, 5.49, 23.71], [-1.42, 1.34, 23.39], [0.23, 4.32, 42.97], [-0.63, 2.6, 42.28], [-0.72, 5.92, 42.26], [-1.52, 0.83, 41.71], [-0.88, 5.61, 40.26], [-1.74, 3.88, 39.58], [1.08, 6.02, 39.65], [-2.61, 2.15, 38.95], [0.82, 5.48, 37.58], [-0.05, 3.77, 36.94], [-2.85, 1.66, 36.94], [-0.91, 2.06, 36.29], [-0.24, 6.87, 34.86], [-1.11, 5.16, 34.22], [-1.11, 1.65, 34.22], [-1.97, 3.44, 33.57], [-4.11, 2.65, 32.14], [0.64, 5.14, 31.5], [-2.17, 3.04, 31.5], [-0.23, 3.43, 30.85], [-2.41, 2.54, 29.49], [-0.48, 6.42, 28.85], [-0.48, 2.91, 28.78], [-1.35, 4.7, 28.15], [-3.5, 3.82, 26.78], [-1.61, 7.68, 26.25], [-1.55, 4.32, 26.1], [0.36, 4.61, 25.55], [-2.57, 5.72, 42.97], [-3.44, 4.0, 42.28], [2.08, 4.52, 42.26], [-4.32, 2.23, 41.71], [1.93, 4.21, 40.26], [1.07, 2.48, 39.58], [-1.72, 7.42, 39.65], [0.2, 0.75, 38.95], [-1.99, 6.88, 37.58], [-2.85, 5.17, 36.94], [-0.05, 0.26, 36.94], [-3.72, 3.46, 36.29], [2.56, 5.47, 34.86], [1.7, 3.75, 34.22], [-3.91, 3.05, 34.22], [0.83, 2.04, 33.57], [-1.3, 1.24, 32.14], [-2.17, 6.54, 31.5], [0.64, 1.64, 31.5], [-3.03, 4.83, 30.85], [0.38, 1.14, 29.49], [2.32, 5.0, 28.84], [-3.29, 4.3, 28.78], [1.45, 3.27, 28.13], [-0.74, 2.47, 26.74], [1.22, 6.28, 26.31], [1.23, 2.82, 26.07], [-2.49, 6.0, 25.53]], "relaxed_positions_A": [[-2.8, 2.8, 7.51], [-1.4, 4.21, 7.43], [-1.4, 4.21, 9.44], [-2.8, 2.8, 9.45], [-2.8, 2.8, 11.44], [-1.4, 4.21, 11.44], [-1.4, 4.21, 13.43], [-2.8, 2.8, 13.43], [-2.8, 2.8, 15.41], [-1.4, 4.21, 15.41], [-1.4, 4.21, 17.39], [-2.8, 2.8, 17.39], [-2.8, 2.8, 19.38], [-1.41, 4.2, 19.37], [-1.41, 4.24, 21.36], [-2.8, 2.85, 21.4], [-2.75, 2.66, 23.33], [-1.56, 4.08, 23.64], [-2.8, 5.61, 7.51], [-1.4, 7.01, 7.43], [-1.4, 7.01, 9.44], [-2.8, 5.61, 9.45], [-2.8, 5.61, 11.44], [-1.4, 7.01, 11.44], [-1.4, 7.01, 13.43], [-2.8, 5.61, 13.43], [-2.8, 5.61, 15.41], [-1.4, 7.01, 15.41], [-1.4, 7.01, 17.39], [-2.8, 5.61, 17.39], [-2.79, 5.62, 19.37], [-1.41, 7.02, 19.39], [-1.41, 6.99, 21.42], [-2.81, 5.57, 21.39], [-2.73, 5.79, 23.62], [-1.38, 7.13, 23.33], [-2.8, 8.41, 7.51], [-4.2, 4.21, 7.43], [-4.2, 4.21, 9.44], [-5.61, 2.8, 9.45], [0.0, 0.0, 11.44], [-4.21, 4.21, 11.44], [-4.21, 4.21, 13.43], [0.0, 0.0, 13.43], [0.0, 0.0, 15.41], [-4.21, 4.21, 15.41], [-4.21, 4.21, 17.39], [0.0, 0.0, 17.39], [2.8, 5.61, 19.38], [-4.21, 4.22, 19.36], [-4.2, 4.23, 21.25], [-5.56, 2.86, 21.38], [2.76, 5.62, 23.42], [-4.47, 4.49, 24.14], [0.0, 2.8, 7.51], [1.41, 4.21, 7.43], [1.41, 4.21, 9.44], [0.0, 2.8, 9.45], [0.0, 2.8, 11.44], [1.4, 4.21, 11.44], [1.4, 4.21, 13.43], [0.0, 2.8, 13.43], [0.0, 2.8, 15.41], [1.4, 4.21, 15.41], [1.4, 4.21, 17.39], [0.0, 2.8, 17.39], [-0.02, 2.81, 19.38], [1.41, 4.2, 19.39], [1.41, 4.22, 21.37], [-0.02, 2.79, 21.4], [-0.05, 2.86, 23.33], [1.45, 4.21, 23.21], [0.0, 5.61, 7.51], [-1.4, 1.4, 7.43], [-1.4, 1.4, 9.44], [0.0, 5.61, 9.45], [0.0, 5.61, 11.44], [-1.4, 1.4, 11.44], [-1.4, 1.4, 13.43], [0.0, 5.61, 13.43], [0.0, 5.61, 15.41], [-1.4, 1.4, 15.41], [-1.4, 1.4, 17.39], [0.0, 5.61, 17.39], [-0.01, 5.61, 19.39], [-1.41, 1.4, 19.39], [-1.43, 1.35, 21.41], [-0.03, 5.59, 21.35], [0.12, 5.47, 23.75], [-1.42, 1.36, 23.38], [0.24, 4.31, 43.03], [-0.63, 2.58, 42.33], [-0.72, 5.91, 42.31], [-1.51, 0.81, 41.76], [-0.87, 5.6, 40.31], [-1.73, 3.87, 39.64], [1.09, 6.01, 39.7], [-2.6, 2.14, 39.0], [0.82, 5.47, 37.63], [-0.04, 3.75, 36.99], [-2.85, 1.65, 36.99], [-0.91, 2.04, 36.34], [-0.24, 6.85, 34.92], [-1.1, 5.14, 34.27], [-1.1, 1.64, 34.27], [-1.97, 3.43, 33.62], [-4.1, 2.63, 32.2], [0.64, 5.13, 31.55], [-2.16, 3.03, 31.55], [-0.22, 3.42, 30.9], [-2.41, 2.53, 29.53], [-0.48, 6.4, 28.9], [-0.48, 2.89, 28.84], [-1.34, 4.68, 28.19], [-3.5, 3.78, 26.82], [-1.61, 7.64, 26.3], [-1.54, 4.3, 26.19], [0.34, 4.56, 25.55], [-2.57, 5.71, 43.03], [-3.43, 3.99, 42.33], [2.09, 4.5, 42.31], [-4.32, 2.21, 41.76], [1.93, 4.19, 40.31], [1.07, 2.47, 39.64], [-1.72, 7.41, 39.7], [0.2, 0.73, 39.0], [-1.98, 6.87, 37.63], [-2.85, 5.16, 36.99], [-0.04, 0.25, 36.99], [-3.71, 3.44, 36.34], [2.57, 5.45, 34.92], [1.7, 3.74, 34.27], [-3.91, 3.04, 34.27], [0.84, 2.03, 33.62], [-1.3, 1.23, 32.2], [-2.16, 6.53, 31.55], [0.64, 1.62, 31.55], [-3.03, 4.82, 30.9], [0.38, 1.12, 29.53], [2.32, 4.97, 28.88], [-3.29, 4.29, 28.84], [1.46, 3.25, 28.15], [-0.74, 2.43, 26.78], [1.21, 6.23, 26.36], [1.23, 2.78, 26.11], [-2.49, 5.95, 25.54]], "largest_force_eV_per_A": 0.037}, "run_times": ["structure search with the learned potential PET-MAD and D3 (146 atoms): 208 s on 16 vCPUs (AMD EPYC).", "r²SCAN+rVV10 potentials and edges of a bulk crystal in our DFT code, 2 runs (2 to 4 atoms): 4 to 5 s each on 16 vCPUs (AMD EPYC).", "HSE06 band edges of a bulk crystal in our DFT code, 2 runs (2 to 4 atoms): 4 to 9 s each on 16 vCPUs (AMD EPYC).", "r²SCAN+rVV10 relaxation of a slab in our DFT code, 3 runs (56 to 146 atoms): 181 to 1,862 s each on 16 vCPUs (Intel Xeon).", "r²SCAN+rVV10 single point of a slab in our DFT code, 3 runs (56 to 146 atoms): 26 to 160 s each on 16 vCPUs (AMD EPYC, Intel Xeon)."]}